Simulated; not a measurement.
{"material": "P6₃/mmc InSe(0001) on Pbam Pb₃O₄(110)", "family": "junctions of semiconductors and insulators", "design": {"substrate": "Pb3O4", "film": "InSe", "fit": 1}, "method": "One abrupt interface between two stoichiometric slabs in vacuum, at 0 K, with the film strained to the substrate. Indices are on the axes of each space group's standard setting. Each crystal was relaxed beforehand in r²SCAN+rVV10 in VASP. The learned potential PET-MAD ranked its faces and endings, and with D3 chose the arrangement, and but for magnetic metals and some other magnets set the film's thinning and inner displacements and each slab's far face, which DFT holds as they are. r²SCAN+rVV10 in our DFT code (PAW, 480 eV, dipole correction) relaxed up to 6 Å on each side of the interface, and the same atoms of each slab alone, for up to three pairs of endings. The values are those of the pair with the highest work of separation less the cost of its two cuts, which is the potential's less what the bare slabs gain in DFT. Band edges are those of the unstrained bulk crystals in HSE06, plus any spin–orbit shift from r²SCAN in VASP, lined up by the atoms' potentials in each slab's middle, and followed to the interface along any field there.", "check_against_measurements": {"summary": "The valence offsets were compared with published measurements on 103 pairs, whatever face was measured, and the conduction offsets on 40, many of them derived from measured gaps. They were 0.91 and 0.93 eV off (root mean square). Half of the valence offsets were within 0.38 eV, but 19 missed by over 1 eV, and the worst by 3.9 eV. Sorted afterwards, those with a face that is said to be made neutral by a partly filled plane, or with a warning of a field, did no better than predicting no change, and those with a gap of over 6 eV were about 1.2 eV off. The work and the dipole are unchecked. About a fifth of the library was added after this comparison: most of its magnets, ordered alloys and semimetals, every crystal of over 24 atoms, and those with Pr, Nd or a noble gas.", "properties": {"valence offset": {"bar": "missed, with a mean error in a change of 0.92 eV, against a bar of 0.35 and 1.76 for predicting no change", "least_change_taken_as_resolved": "0.95 eV"}, "conduction offset": {"bar": "missed, with a mean error in a change of 0.70 eV, against a bar of 0.35 and 1.42 for predicting no change", "least_change_taken_as_resolved": "0.95 eV"}}}, "warnings": ["Nothing tests how far the two crystals would react in time, or whether this interface could be grown. Other faces, endings or oxygen contents can give very different values."], "substrate": {"formula": "Pb3O4", "space_group": "Pbam", "lattice_lengths_A": [6.808, 9.883, 3.439], "face": "(110)", "cells_in_the_ending": 1, "outer_planes_before_relaxing": "Pb₂O, O at 0.5 Å, O₂ at 1.6 Å, Pb₂O at 2.0 Å", "on_the_relaxed_bare_face": "each element's outermost atom lies at a depth of 0.0 Å for O and 0.1 Å for Pb", "hse06_gap_eV": 1.74, "r2scan_rvv10_gap_without_spin_orbit_coupling_eV": 1.23, "spin_orbit_coupling_included": true, "bare_ionisation_energy_eV": 5.57, "bare_electron_affinity_eV": 3.83}, "film": {"formula": "InSe", "space_group": "P6_3/mmc", "lattice_lengths_A": [4.026, 4.026, 16.911], "face": "(0001)", "cells_in_the_ending": 1, "outer_planes_before_relaxing": "Se, In at 1.3 Å", "on_the_relaxed_bare_face": "each element's outermost atom lies at a depth of 0.0 Å for Se and 1.3 Å for In", "note": "The lattice lengths are the unstrained crystal's, and the bare levels the strained film's.", "hse06_gap_eV": 1.12, "r2scan_rvv10_gap_without_spin_orbit_coupling_eV": 0.81, "spin_orbit_coupling_included": true, "bare_ionisation_energy_eV": 5.68, "bare_electron_affinity_eV": 4.56}, "fit": "6 cells of InSe(0001) on 2 of Pb₃O₄(110), with [1-100] along [001], in 82.5 Å² and 184 atoms; the film is strained by −0.6% and −1.4% in the plane and +0.7% along its normal", "values": {"valence_offset_eV": -0.03, "conduction_offset_eV": -0.65, "work_of_separation_J_per_m2": 0.25, "shortest_distance_across_A": 3.13, "interface_dipole_eV": 0.07, "alignment": "between types I and II, as the two valence edges are nearly level"}, "standard_errors": {}, "definitions": {"valence_offset_eV": "The film's valence edge less the substrate's.", "conduction_offset_eV": "The film's conduction edge less the substrate's.", "work_of_separation_J_per_m2": "The energy to part the interface into two relaxed slabs, with the film still strained.", "shortest_distance_across_A": "The shortest distance between an atom of the substrate and one of the film.", "interface_dipole_eV": "How far joining raises the film's levels against the substrate's, from where a common vacuum level puts them."}, "search": ["the learned potential PET-MAD, with D3's dispersion, relaxed 32 placings, and has a work of separation of 0.27 J/m² for this one", "Pb₃O₄ ends, before relaxing and in one cell of its face, in Pb₂O, O at 0.5 Å, O₂ at 1.6 Å, Pb₂O at 2.0 Å", "InSe ends, before relaxing and in one cell of its face, in Se, In at 1.3 Å"], "other_endings": [], "bonding": "shortest distance across 3.13 Å (Se–O, the film's atom first); contacts within 1.17 times their covalent radii and 0.7 Å of both atoms' shortest: none", "structure": {"cell_A": [[6.878, 0.0, 0.0], [0.0, 12.001, 0.0], [0.0, 0.0, 60.48]], "symbols": "O Pb Pb O O O Pb Pb O O O Pb Pb O O Pb Pb O O O Pb Pb O O O Pb Pb O O Pb Pb O O O Pb Pb O O O Pb Pb O O Pb Pb O O O Pb Pb O O O Pb Pb O O Pb Pb O O O Pb Pb O O O Pb Pb O O Pb Pb O O O Pb Pb O O O Pb Pb O O Pb Pb O O O Pb Pb O O O Pb Pb O O Pb Pb O O O Pb Pb O O O Pb Pb O Se In In Se Se In In Se Se In In Se Se In In Se Se In In Se Se In In Se Se In In Se Se In In Se Se In In Se Se In In Se Se In In Se Se In In Se Se In In Se Se In In Se Se In In Se Se In In Se Se In In Se Se In In Se", "substrate_atoms": 112, "positions_from_the_learned_potential_A": [[6.88, 10.56, 7.27], [1.72, 3.04, 7.4], [1.72, 9.08, 7.48], [1.72, 5.42, 7.76], [1.72, 1.0, 8.73], [0.0, 3.39, 8.86], [6.88, 11.63, 9.09], [0.0, 5.6, 9.1], [6.88, 7.76, 9.37], [1.72, 10.24, 9.52], [1.72, 5.71, 10.55], [1.72, 2.17, 10.88], [1.72, 8.1, 10.93], [0.0, 0.59, 11.03], [0.0, 6.72, 12.83], [1.72, 11.21, 12.94], [1.72, 5.15, 13.03], [1.72, 1.62, 13.32], [1.72, 9.09, 14.34], [0.0, 11.58, 14.49], [0.0, 7.72, 14.74], [0.0, 1.72, 14.74], [0.0, 3.87, 14.99], [1.72, 6.36, 15.15], [1.72, 1.83, 16.16], [1.72, 10.3, 16.45], [1.72, 4.24, 16.54], [0.0, 8.73, 16.66], [0.0, 2.86, 18.43], [1.72, 7.34, 18.55], [1.72, 1.28, 18.64], [1.72, 9.76, 18.93], [1.72, 5.22, 19.94], [0.0, 7.71, 20.1], [0.0, 3.86, 20.35], [0.0, 9.86, 20.35], [0.0, 0.01, 20.6], [1.72, 2.5, 20.76], [1.72, 9.97, 21.77], [1.72, 6.44, 22.06], [1.72, 0.38, 22.15], [0.0, 4.86, 22.27], [0.0, 11.0, 24.05], [1.72, 3.49, 24.16], [1.72, 9.42, 24.21], [1.72, 5.87, 24.55], [1.72, 1.35, 25.54], [0.0, 3.82, 25.73], [0.0, 11.97, 25.98], [0.01, 5.98, 26.0], [0.0, 8.19, 26.2], [1.71, 10.59, 26.35], [1.73, 6.16, 27.34], [1.73, 2.52, 27.59], [1.72, 8.57, 27.67], [0.0, 1.04, 27.82], [3.44, 10.56, 7.27], [5.16, 3.04, 7.4], [5.16, 9.08, 7.48], [5.16, 5.42, 7.76], [5.16, 1.0, 8.73], [3.44, 3.39, 8.86], [3.44, 11.63, 9.09], [3.44, 5.6, 9.1], [3.44, 7.76, 9.37], [5.16, 10.24, 9.52], [5.16, 5.71, 10.55], [5.16, 2.17, 10.88], [5.16, 8.1, 10.93], [3.44, 0.59, 11.03], [3.44, 6.72, 12.83], [5.16, 11.21, 12.94], [5.16, 5.15, 13.03], [5.16, 1.62, 13.32], [5.16, 9.09, 14.34], [3.44, 11.58, 14.49], [3.44, 7.72, 14.74], [3.44, 1.72, 14.74], [3.44, 3.87, 14.99], [5.16, 6.36, 15.15], [5.16, 1.83, 16.16], [5.16, 10.3, 16.45], [5.16, 4.24, 16.54], [3.44, 8.73, 16.66], [3.44, 2.86, 18.43], [5.16, 7.34, 18.55], [5.16, 1.28, 18.64], [5.16, 9.76, 18.93], [5.16, 5.22, 19.94], [3.44, 7.71, 20.1], [3.44, 3.86, 20.35], [3.44, 9.86, 20.35], [3.44, 0.01, 20.6], [5.16, 2.5, 20.76], [5.16, 9.97, 21.77], [5.16, 6.44, 22.06], [5.16, 0.38, 22.15], [3.44, 4.86, 22.27], [3.44, 10.99, 24.05], [5.16, 3.49, 24.16], [5.17, 9.42, 24.21], [5.16, 5.87, 24.54], [5.17, 1.35, 25.54], [3.44, 3.82, 25.72], [3.44, 11.97, 25.97], [3.44, 5.98, 26.0], [3.44, 8.19, 26.21], [5.17, 10.59, 26.35], [5.16, 6.16, 27.35], [5.15, 2.52, 27.59], [5.16, 8.56, 27.67], [3.44, 0.99, 27.8], [0.03, 7.62, 53.21], [5.77, 9.62, 51.92], [5.76, 9.63, 49.13], [0.02, 7.63, 47.84], [5.76, 9.63, 44.69], [0.02, 7.63, 43.4], [0.03, 7.63, 40.61], [5.76, 9.63, 39.32], [0.02, 7.63, 36.18], [5.76, 9.63, 34.9], [5.8, 9.65, 32.12], [0.03, 7.61, 30.86], [0.03, 11.62, 53.21], [5.77, 1.62, 51.92], [5.76, 1.63, 49.13], [0.02, 11.63, 47.84], [5.76, 1.63, 44.69], [0.02, 11.63, 43.4], [0.03, 11.63, 40.61], [5.76, 1.63, 39.32], [0.02, 11.63, 36.18], [5.76, 1.62, 34.89], [5.79, 1.59, 32.1], [0.02, 11.61, 30.74], [3.47, 9.62, 53.21], [2.33, 11.62, 51.92], [2.32, 11.63, 49.13], [3.46, 9.63, 47.84], [2.32, 11.63, 44.69], [3.46, 9.63, 43.4], [3.47, 9.63, 40.61], [2.33, 11.63, 39.32], [3.46, 9.63, 36.18], [2.32, 11.63, 34.89], [2.28, 11.63, 32.1], [3.48, 9.64, 30.86], [0.03, 3.62, 53.21], [5.77, 5.62, 51.92], [5.76, 5.63, 49.13], [0.02, 3.63, 47.84], [5.76, 5.63, 44.69], [0.02, 3.63, 43.4], [0.03, 3.63, 40.61], [5.76, 5.63, 39.32], [0.02, 3.62, 36.18], [5.76, 5.62, 34.88], [5.72, 5.6, 32.08], [0.03, 3.61, 30.82], [3.47, 1.62, 53.21], [2.33, 3.62, 51.92], [2.32, 3.63, 49.13], [3.46, 1.63, 47.84], [2.32, 3.63, 44.69], [3.46, 1.63, 43.4], [3.47, 1.63, 40.61], [2.33, 3.63, 39.32], [3.46, 1.62, 36.18], [2.32, 3.63, 34.9], [2.34, 3.66, 32.11], [3.46, 1.64, 30.86], [3.47, 5.62, 53.21], [2.33, 7.62, 51.92], [2.32, 7.63, 49.13], [3.46, 5.63, 47.84], [2.32, 7.63, 44.69], [3.46, 5.63, 43.4], [3.47, 5.63, 40.61], [2.33, 7.63, 39.32], [3.46, 5.62, 36.18], [2.32, 7.62, 34.89], [2.35, 7.59, 32.1], [3.46, 5.62, 30.73]], "relaxed_positions_A": [[6.88, 10.56, 7.27], [1.72, 3.04, 7.4], [1.72, 9.08, 7.48], [1.72, 5.42, 7.76], [1.72, 1.0, 8.73], [0.0, 3.39, 8.86], [6.88, 11.63, 9.09], [0.0, 5.6, 9.1], [6.88, 7.76, 9.37], [1.72, 10.24, 9.52], [1.72, 5.71, 10.55], [1.72, 2.17, 10.88], [1.72, 8.1, 10.93], [0.0, 0.59, 11.03], [0.0, 6.72, 12.83], [1.72, 11.21, 12.94], [1.72, 5.15, 13.03], [1.72, 1.62, 13.32], [1.72, 9.09, 14.34], [0.0, 11.58, 14.49], [0.0, 7.72, 14.74], [0.0, 1.72, 14.74], [0.0, 3.87, 14.99], [1.72, 6.36, 15.15], [1.72, 1.83, 16.16], [1.72, 10.3, 16.45], [1.72, 4.24, 16.54], [0.0, 8.73, 16.66], [0.0, 2.86, 18.43], [1.72, 7.34, 18.55], [1.72, 1.28, 18.64], [1.72, 9.76, 18.93], [1.72, 5.22, 19.94], [0.0, 7.71, 20.1], [0.0, 3.86, 20.35], [0.0, 9.86, 20.35], [0.0, 0.01, 20.6], [1.72, 2.5, 20.76], [1.72, 9.97, 21.77], [1.72, 6.44, 22.06], [1.72, 0.38, 22.15], [0.0, 4.86, 22.27], [0.0, 10.99, 24.05], [1.72, 3.5, 24.14], [1.72, 9.42, 24.22], [1.72, 5.87, 24.54], [1.72, 1.35, 25.54], [0.0, 3.82, 25.72], [0.0, 11.97, 25.98], [0.01, 5.97, 26.0], [0.01, 8.17, 26.21], [1.71, 10.59, 26.34], [1.73, 6.16, 27.35], [1.73, 2.51, 27.57], [1.72, 8.54, 27.67], [0.0, 1.04, 27.81], [3.44, 10.56, 7.27], [5.16, 3.04, 7.4], [5.16, 9.08, 7.48], [5.16, 5.42, 7.76], [5.16, 1.0, 8.73], [3.44, 3.39, 8.86], [3.44, 11.63, 9.09], [3.44, 5.6, 9.1], [3.44, 7.76, 9.37], [5.16, 10.24, 9.52], [5.16, 5.71, 10.55], [5.16, 2.17, 10.88], [5.16, 8.1, 10.93], [3.44, 0.59, 11.03], [3.44, 6.72, 12.83], [5.16, 11.21, 12.94], [5.16, 5.15, 13.03], [5.16, 1.62, 13.32], [5.16, 9.09, 14.34], [3.44, 11.58, 14.49], [3.44, 7.72, 14.74], [3.44, 1.72, 14.74], [3.44, 3.87, 14.99], [5.16, 6.36, 15.15], [5.16, 1.83, 16.16], [5.16, 10.3, 16.45], [5.16, 4.24, 16.54], [3.44, 8.73, 16.66], [3.44, 2.86, 18.43], [5.16, 7.34, 18.55], [5.16, 1.28, 18.64], [5.16, 9.76, 18.93], [5.16, 5.22, 19.94], [3.44, 7.71, 20.1], [3.44, 3.86, 20.35], [3.44, 9.86, 20.35], [3.44, 0.01, 20.6], [5.16, 2.5, 20.76], [5.16, 9.97, 21.77], [5.16, 6.44, 22.06], [5.16, 0.38, 22.15], [3.44, 4.86, 22.27], [3.44, 10.99, 24.05], [5.16, 3.5, 24.14], [5.16, 9.42, 24.22], [5.16, 5.87, 24.55], [5.16, 1.35, 25.54], [3.44, 3.82, 25.71], [3.44, 11.96, 25.97], [3.44, 5.98, 26.0], [3.44, 8.18, 26.21], [5.17, 10.59, 26.34], [5.16, 6.15, 27.35], [5.15, 2.51, 27.57], [5.17, 8.54, 27.67], [3.44, 0.99, 27.79], [0.03, 7.62, 53.21], [5.77, 9.62, 51.92], [5.76, 9.63, 49.13], [0.02, 7.63, 47.84], [5.76, 9.62, 44.69], [0.03, 7.62, 43.4], [0.03, 7.62, 40.61], [5.77, 9.62, 39.32], [0.02, 7.62, 36.17], [5.76, 9.62, 34.89], [5.79, 9.65, 32.12], [0.02, 7.61, 30.85], [0.03, 11.62, 53.21], [5.77, 1.62, 51.92], [5.76, 1.63, 49.13], [0.02, 11.63, 47.84], [5.76, 1.62, 44.69], [0.03, 11.63, 43.4], [0.03, 11.62, 40.61], [5.77, 1.62, 39.32], [0.02, 11.62, 36.17], [5.77, 1.62, 34.88], [5.78, 1.6, 32.1], [0.02, 11.61, 30.76], [3.47, 9.62, 53.21], [2.33, 11.62, 51.92], [2.32, 11.63, 49.13], [3.46, 9.63, 47.84], [2.33, 11.63, 44.69], [3.46, 9.63, 43.4], [3.47, 9.62, 40.61], [2.33, 11.62, 39.32], [3.46, 9.62, 36.17], [2.32, 11.62, 34.89], [2.28, 11.64, 32.1], [3.47, 9.64, 30.86], [0.03, 3.62, 53.21], [5.77, 5.62, 51.92], [5.76, 5.63, 49.13], [0.02, 3.63, 47.84], [5.76, 5.62, 44.69], [0.03, 3.62, 43.4], [0.03, 3.62, 40.61], [5.77, 5.62, 39.32], [0.02, 3.62, 36.17], [5.76, 5.62, 34.88], [5.72, 5.6, 32.09], [0.03, 3.62, 30.82], [3.47, 1.62, 53.21], [2.33, 3.62, 51.92], [2.32, 3.63, 49.13], [3.46, 1.63, 47.84], [2.33, 3.62, 44.69], [3.46, 1.62, 43.4], [3.47, 1.62, 40.61], [2.33, 3.62, 39.32], [3.46, 1.62, 36.17], [2.32, 3.63, 34.89], [2.33, 3.66, 32.11], [3.46, 1.64, 30.86], [3.47, 5.62, 53.21], [2.33, 7.62, 51.92], [2.32, 7.63, 49.13], [3.46, 5.63, 47.84], [2.33, 7.62, 44.69], [3.46, 5.62, 43.4], [3.47, 5.62, 40.61], [2.33, 7.62, 39.32], [3.46, 5.62, 36.17], [2.33, 7.62, 34.89], [2.35, 7.6, 32.1], [3.46, 5.62, 30.74]], "largest_force_eV_per_A": 0.015}, "run_times": ["structure search with the learned potential PET-MAD and D3 (184 atoms): 263 s on 16 vCPUs (AMD EPYC).", "r²SCAN+rVV10 potentials and edges of a bulk crystal in our DFT code, 2 runs (8 to 14 atoms): 8 s each on 16 vCPUs (AMD EPYC, Intel Xeon).", "HSE06 band edges of a bulk crystal in our DFT code, 2 runs (8 to 14 atoms): 11 to 14 s each on 16 vCPUs (Intel Xeon).", "r²SCAN+rVV10 relaxation of a slab in our DFT code, 3 runs (72 to 184 atoms): 31 to 655 s each on 16 vCPUs (AMD EPYC, Intel Xeon).", "r²SCAN+rVV10 single point of a slab in our DFT code, 3 runs (72 to 184 atoms): 78 to 639 s each on 16 vCPUs (AMD EPYC, Intel Xeon)."]}